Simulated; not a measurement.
{"property": "segregation of a dopant, solute or vacancy to a planar fault", "host": "TiN", "host_structure": "rock-salt", "fault": "top of the slip by 1/2[1 -1 0] on (1 1 0)", "guest": "Si on a site of N", "series": ["Guests on sites of N at the top of the slip by 1/2[1 -1 0] on (1 1 0) in rock-salt TiN"], "definition": "A segregation energy is that of the cell with the guest at a site, less that with it at the reference, 11.4 Å from the fault's middle. A negative one means that the fault binds the guest. The crystal has slipped by 0.50 of the vector, where its energy is highest, so a negative one lowers the barrier to slip.", "method": "r²SCAN, with plane waves and PAW, in a fixed periodic cell of 120 sites, in which the faults lie 23 Å apart and the guest 7.3 Å from its images. The learned potential PET-MAD, which knows no charge, relaxed 15 starts, with the guest or its neighbours pushed off each site. r²SCAN relaxed every atom, from each ideal site and from a form off it, keeping each start's symmetry, with each atomic plane's centre held sideways. The plane waves faded out smoothly about a cutoff of 510 eV, with Gaussian smearing of 0.2 eV, and energies are taken to zero width. It was relaxed on 4×4×1 k-points, and its energy is on 10×10×2. The DFT code's search for lower electronic states ran on each final structure, on the coarser mesh, and included magnetic ones. PBEsol and RPBE repeated the main sites as single points on r²SCAN's structures, at 480 and 480 eV. The structures were scaled by 0.993 for PBEsol and 1.010 for RPBE, which brings the pure host to that functional's own volume. There is no spin–orbit coupling, and no vibration or temperature. Neighbours are listed out to 2.58 Å, or to 1.22 times the nearest one's distance if that is more.", "known_errors": "These segregation energies haven't been checked against measurements. Wider or longer cells, or denser k-meshes, moved the energies of ten substitutional solutes in nonmagnetic elemental metals by 0.005 eV (5%) on average, and at most by 0.02. Larger cells weren't tried in compounds. A search with three times the starts and no symmetry changed one of 13 cases drawn at random, none of them an interstitial, by over 0.01 eV. That was Ni in TiN, by 0.06, which can leave its site in several directions. A metal's expansion is an estimate, corrected by the finer mesh's stress and a guessed stiffness, and can differ by 0.05 Å from its relaxed structure's.", "segregation_energy_on_the_site_nearest_the_fault's_middle_eV": {"r2SCAN": -0.978, "PBEsol": -1.136, "RPBE": -0.893}, "agreement": "The methods agree on the sign. They span 0.243, or 24% of their mean size.", "sites": [{"height_ang": 0.98, "segregation_energy_eV": {"r2SCAN": -0.978, "PBEsol": -1.136, "RPBE": -0.893}, "r2SCAN": {"without_the_guest": {"neighbours_ang": "1 Ti at 1.997, 2 Ti at 2.065, 2 Ti at 2.116", "bader_charge_e": -1.76}, "neighbours_ang": "1 N at 1.870, 1 Ti at 2.216, 1 Ti at 2.239, 2 Ti at 2.477", "move_off_the_site_ang": 1.02, "bader_charge_e": -0.56, "segregation_on_the_coarser_mesh_eV": -0.932}}, {"height_ang": 2.4, "segregation_energy_eV": {"r2SCAN": -0.556, "PBEsol": -0.444, "RPBE": -0.425}, "r2SCAN": {"without_the_guest": {"neighbours_ang": "2 Ti at 2.047, 2 Ti at 2.116, 2 Ti at 2.126", "bader_charge_e": -1.85}, "neighbours_ang": "2 Ti at 2.257, 2 Ti at 2.274, 2 Ti at 2.361", "move_off_the_site_ang": 0.18, "bader_charge_e": -1.12, "segregation_on_the_coarser_mesh_eV": -0.523}}, {"height_ang": 3.92, "segregation_energy_eV": {"r2SCAN": -0.018}, "r2SCAN": {"without_the_guest": {"neighbours_ang": "4 Ti at 2.117, 2 Ti at 2.128", "bader_charge_e": -1.83}, "neighbours_ang": "2 Ti at 2.252, 2 Ti at 2.283, 2 Ti at 2.294", "move_off_the_site_ang": 0.01, "bader_charge_e": -1.2, "segregation_on_the_coarser_mesh_eV": 0.007}}, {"height_ang": 9.9, "segregation_energy_eV": {"r2SCAN": 0.018}, "r2SCAN": {"without_the_guest": {"neighbours_ang": "4 Ti at 2.116, 2 Ti at 2.121", "bader_charge_e": -1.83}, "neighbours_ang": "2 Ti at 2.257, 4 Ti at 2.280", "move_off_the_site_ang": 0.01, "bader_charge_e": -1.2, "segregation_on_the_coarser_mesh_eV": 0.042}}, {"height_ang": 11.39, "role": "the reference", "stands_at_eV": 0.0, "r2SCAN": {"without_the_guest": {"neighbours_ang": "6 Ti at 2.117", "bader_charge_e": -1.83}, "neighbours_ang": "2 Ti at 2.258, 4 Ti at 2.280", "move_off_the_site_ang": 0.0, "bader_charge_e": -1.2}}], "relaxation_volume_at_the_reference_from_the_cell's_pressure_r2SCAN_ang3": 12.6, "clean_fault_r2SCAN": {"energy_mJ_per_m2": 1446, "expansion_along_the_normal_ang": 0.37, "volume_for_each_site_ang3": 9.63}, "perfect_crystal_r2SCAN": {"space_group": "Fm-3m (225)", "unstrained_cell_to_which_the_indices_refer": {"a_ang": 4.232, "b_ang": 4.232, "c_ang": 4.232, "alpha": 90.0, "beta": 90.0, "gamma": 90.0}, "bulk_modulus_at_fixed_shape_and_sites_GPa": 296}, "structures_r2SCAN": {"about": "The atoms are those nearest the guest, in Å from it, with z along the fault's normal.", "cell_ang": [[5.985, -4.232, 0.0], [5.985, 4.232, 0.0], [0.0, -2.116, 22.804]], "at_a_height_of_0.98_ang": ["Si 0.000 0.000 0.000", "N 1.828 0.000 0.397", "Ti -0.994 0.003 -1.980", "Ti 0.578 0.000 2.163", "Ti -1.051 -2.224 0.296", "Ti -1.050 2.224 0.294", "Ti 1.970 0.001 -1.727", "Ti 1.858 2.142 0.321", "Ti 1.861 -2.142 0.322", "N 0.509 -2.151 1.849", "N 0.509 2.152 1.850", "N -0.987 -2.147 -1.754", "N -0.987 2.147 -1.755", "Ti -2.432 0.001 1.707", "N 0.560 0.000 -3.203", "N 2.041 -2.111 -1.697", "N 2.041 2.111 -1.696", "N -1.026 0.000 3.323", "N -2.499 -2.110 1.710", "N -2.498 2.111 1.710", "Ti 0.527 -2.149 -3.149", "Ti 0.529 2.150 -3.151", "Ti 3.483 -0.001 1.761"], "at_the_reference": ["Si 0.000 0.000 0.000", "Ti 0.000 2.258 -0.001", "Ti 0.000 -2.258 0.001", "Ti 1.603 0.000 1.621", "Ti 1.603 0.000 -1.621", "Ti -1.603 0.000 1.621", "Ti -1.603 0.000 -1.621", "N 3.027 0.000 0.000", "N -3.027 0.000 0.000", "N 1.514 -2.134 1.529", "N 1.514 2.134 -1.529", "N -1.514 2.134 1.529", "N -1.514 -2.134 -1.529", "N 1.514 2.134 1.529", "N 1.514 -2.134 -1.529", "N -1.514 -2.134 1.529", "N -1.514 2.134 -1.529", "N 0.000 0.000 3.050", "N 0.000 0.000 -3.050", "Ti -2.993 -2.116 0.000", "Ti 2.993 -2.116 0.000", "Ti 0.000 -2.117 3.031", "Ti 0.000 2.117 -3.031", "Ti 0.000 2.117 3.031", "Ti 0.000 -2.117 -3.031"]}, "run_times": ["r²SCAN relaxation of the perfect crystal, in the DFT code (2 atoms): 21 s on 8 vCPUs (AMD EPYC).", "r²SCAN single points of the perfect crystal, in the DFT code (30 atoms): 442 s on 8 vCPUs (AMD EPYC).", "r²SCAN relaxations and single points along a slip, in the DFT code, 6 runs (30 atoms): 153 to 212 s each on 16 vCPUs (AMD EPYC).", "a search of a guest's sites and forms on the learned potential PET-MAD (120 atoms): 96 s on 16 vCPUs (AMD EPYC).", "r²SCAN runs of the wide cell without a guest, in the DFT code, 2 runs (120 atoms): 222 to 891 s each on 16 vCPUs (AMD EPYC, AMD EPYC 9755).", "r²SCAN relaxation and single point of a guest at one site, in the DFT code, 10 runs (120 atoms): 784 to 5,595 s each on 16 vCPUs (AMD EPYC, Intel Xeon).", "PBEsol search for the perfect crystal's volume, in the DFT code (2 atoms): 8 s on 8 vCPUs (AMD EPYC).", "PBEsol single points on r²SCAN's structures, in the DFT code, 3 runs (120 atoms): 293 to 553 s each on 16 vCPUs (AMD EPYC).", "RPBE search for the perfect crystal's volume, in the DFT code (2 atoms): 6 s on 8 vCPUs (AMD EPYC).", "RPBE single points on r²SCAN's structures, in the DFT code, 3 runs (120 atoms): 321 to 770 s each on 16 vCPUs (AMD EPYC, Intel Xeon, Intel Xeon 6975P-C)."]}